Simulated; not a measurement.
{"formula": "Fr2CrS2", "space_group": "Ibam", "property": "altermagnetism and spin splitting", "method": {"name": "r²SCAN+rVV10", "program": "dft", "known_error": "Its classing of a given order agreed with a second analysis for all 137 antiferromagnets in our tests, so it is as sure as the calculated order and structure."}, "notes": ["The values leave out spin–orbit coupling.", "The remaining notes are on the crystal's structure and ground state.", "Nearly all the compounds of Fr from which the hull is built are copies of like elements' compounds, so a missing competing phase is likelier than usual.", "Without a U, the gap in r²SCAN+rVV10 of a compound with moments on an open d shell can be several times too narrow.", "r²SCAN+rVV10 can choose the wrong magnetic order, or give one to a crystal that really has none."], "values": {"is_altermagnet": false, "largest_spin_moment_within_a_sphere_μB": 3.19}, "structure": {"cell": {"a": 7.196, "b": 14.343, "c": 6.464}, "sites": [["Fr", "8j", 0.1586, 0.3505, 0], ["Cr", "4a", 0, 0, 0.25], ["S", "8j", 0.144, 0.1009, 0]], "relaxed_in": "r²SCAN+rVV10", "starting_structure": "a guess, made by putting other elements into another crystal's structure, with its cell estimated from like compounds, by learned potentials and a fit to DFT's volumes"}, "ground_state": {"method": "r²SCAN+rVV10", "program": "dft", "energy_above_hull_meV_per_atom": 6, "magnetic_order": "antiferromagnetic"}, "notes_on_the_results": {"notes": ["In the calculated order, spins are opposed in all of the Cr–Cr pairs at 3.23 Å. The real crystal's pattern can be another.", "It isn't an altermagnet, since an inversion takes one spin's atoms to the other's, which makes the two spins' bands the same at every k-point. None of the orders that were searched is one."]}}